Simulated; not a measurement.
{"subject": "Diffusion of H as an interstitial along the coincidence interface of IrAl(110) with O-terminated α-quartz SiO2(0001)", "series": ["Interstitials diffusing along the coincidence interface of IrAl(110) with O-terminated α-quartz SiO2(0001), in which the moving element changes", "Diffusion of H as an interstitial along interfaces of IrAl (CsCl type), in which the liner or cap changes"], "method": "Plane-wave PAW r²SCAN, at a cutoff of 570 eV, with no spin–orbit coupling, zero-point energy, tunnelling or entropy. The periodic cell has 228 sites and one defect, 8.5 Å from its images. Its size is fixed, as are the atoms at its second interface, 12.9 Å away through the IrAl and 11.5 Å on the other side. The perfect crystal's cell has 128 sites, and meshes that are about as dense. A learned potential proposed the defect's forms and the hops between them, some of several atoms at once, from 4.5 Å into the IrAl, where heights are negative, to 1.0 Å beyond the interface. The guest wasn't tried on the sites of the SiO2 or inside that, where it may lie lower. An optimiser of ours then relaxed on r²SCAN's forces the forms that might be lowest, and the forms and saddles of the lowest routes, aiming at 0.03 eV/Å, on 3 k-points and with a Gaussian smearing of 0.25 eV. Those runs had no spin. Hops in which atoms pass from site to site in a ring round the cell, or that take an antisite about half its width from the rest of the defect, were left out. Each relaxed hop was traced from end to end, in steps that move no atom by more than about 0.7 Å, so a short one may have no points but its ends and its top. No frequencies were calculated. Each energy is a single point on 19 k-points, with a search for lower electronic states, extrapolated from a smearing of 0.15 eV. There the program solves a few k-points and interpolates to the rest, and the search's trials take a coarser mesh. The other methods are such single points on r²SCAN's deciding structures, on 19 k-points, scaled to their own volume of IrAl: PBEsol (510 eV, lengths × 0.9984) and RPBE (510 eV, lengths × 1.0128). Lengths, charges and moments are r²SCAN's. A route is a chain of hops that carries H on without end, at least partly along the named direction, and its migration barrier is its highest point over that defect's lowest form. Each migration barrier counts from the lowest state in its own cell, so where the interface binds the mover it can have a higher one than the crystal and still carry more.", "known_errors": "In random cases without a gap, a second search, twice as hard and on another potential, changed the easiest direction's value by 0.03 eV on average (2% of the mean value), and by over 0.1 eV in 4 of 32, and the other direction's by 0.02 eV on average (1% of the mean value), and by over 0.1 eV in 3 of 32. In tests, mostly of metals' grain boundaries, a new search in a cell of about twice the area changed the easiest direction's value by 0.15 eV on average (8% of the mean value), and by over 0.1 eV in 7 of 12, and the other direction's by 0.13 eV on average (6% of the mean value), and by over 0.1 eV in 3 of 11. One ordered boundary or interface at 0 K isn't a real one, which is more disordered and has many routes. Perfect IrAl is barely stable against vacancies, and in r²SCAN slightly unstable. ", "lab_check": "This sort missed its lab check, of activation energies along wires' interfaces. Differences between liners or caps were off by 0.39 eV, or 128% of their measured size. Real liners and caps are often amorphous, and ours are crystals.", "clean_interface": {"method": "r²SCAN", "surface_cells_of_wire_and_partner": [10, 6], "angle_between_their_shortest_lattice_vectors_deg": 0.0, "wire_strain_percent": 0, "partner_principal_strains_percent": [1.4, -0.6], "wire_thickness_A": 12.9, "partner_thickness_A": 11.5, "wire_atoms_in_a_full_layer": 20, "wire_atoms_added_at_the_interface": 6, "wires_outer_layers": [{"atoms": 6, "spacing_from_the_partners_first_layer_A": 0.51}, {"atoms": 20, "spacing_from_the_partners_first_layer_A": 2.4}], "pairs_across_the_interface": {"Al-O": {"shortest_A": 1.7, "within_2.24_A": {"pairs_per_nm2": 14.2, "mean_A": 1.84}}, "Al-Si": {"shortest_A": 3.0}, "Ir-O": {"shortest_A": 3.05}, "Ir-Si": {"shortest_A": 4.02}}, "work_of_parting_one_layer_within_the_wire_J_m2": 3.75, "partner": "Every layer of it has distorted, by 0.19 to 1.0 Å.", "found_by": "learned potentials' searches over translations and the number of the wire's formula units, with the lowest forms relaxed in r²SCAN. The orientation and termination were chosen, and the interface was kept sharp.", "antisites": "The clean interface already has Ir on sites of the crystal's Al (1.3 to 1.4 Å from the plane). Sites here are named by their atoms in the clean cell. So a guest or vacancy in such an atom's place is really on the other sublattice, and its binding includes that antisite's removal, while the other element in its place restores the crystal's order."}, "in_the_perfect_crystal": [{"defect": "H as an interstitial", "searched": {"PET-MAD": {"starts": 19, "forms": 1, "paths": 6}, "r²SCAN": {"forms": 1, "paths": 1}}, "forms": [{"form": "A", "H": {"neighbours_A": {"Ir": [1.67, 1.67], "Al": [2.14, 2.14, 2.14, 2.15]}, "next_atom_beyond_those_A": 3.33, "Voronoi_volume_A3": 7.6, "Bader_charge_e": -0.31}, "over_the_lowest_form_eV": {"r²SCAN": 0.0}}], "main_hops": [{"hop": 1, "between_forms": ["A", "A"], "atoms_that_move_A": [["H", 2.12]], "H_at_the_top": {"neighbours_A": {"Ir": [1.63, 2.16, 2.17], "Al": [1.77, 1.77]}, "next_atom_beyond_those_A": 2.67, "Voronoi_volume_A3": 7.8, "Bader_charge_e": -0.46}, "top_over_its_two_ends_eV": {"r²SCAN": [0.56, 0.56]}, "top_over_the_lowest_form_eV": {"r²SCAN": 0.56}}], "lowest_route_in_any_direction": {"hops_in_a_repeat": 2, "repeat_A": 2.99, "highest_hop": 1, "migration_barrier_eV": {"r²SCAN": 0.56, "PBEsol": 0.56, "RPBE": 0.55}}}], "at_the_interface": [{"defect": "H as an interstitial", "searched": {"PET-MAD": {"starts": 224, "forms": 46, "paths": 209}, "r²SCAN": {"forms": 18, "paths": 16, "further_tops_looked_at": 13}}, "forms": [{"form": "A", "H": {"height_A": 0.28, "neighbours_A": {"Ir": [1.57]}, "next_atom_beyond_those_A": 2.6, "Voronoi_volume_A3": 16.4, "Bader_charge_e": -0.05}, "over_the_lowest_form_eV": {"r²SCAN": 0.0}}, {"form": "B", "H": {"height_A": -0.28, "neighbours_A": {"Ir": [1.73, 1.83]}, "next_atom_beyond_those_A": 2.68, "Voronoi_volume_A3": 15.2, "Bader_charge_e": -0.11}, "over_the_lowest_form_eV": {"r²SCAN": 0.08}}, {"form": "C", "H": {"height_A": 0.29, "neighbours_A": {"Ir": [1.57]}, "next_atom_beyond_those_A": 2.5, "Voronoi_volume_A3": 14.9, "Bader_charge_e": -0.1, "moment_muB": -0.0}, "over_the_lowest_form_eV": {"r²SCAN": 0.19}}, {"form": "D", "H": {"height_A": 0.02, "neighbours_A": {"Ir": [1.62], "Al": [2.01]}, "next_atom_beyond_those_A": 2.59, "Voronoi_volume_A3": 15.2, "Bader_charge_e": -0.25, "moment_muB": 0.0}, "over_the_lowest_form_eV": {"r²SCAN": 0.23}}, {"form": "E", "H": {"height_A": -0.15, "neighbours_A": {"Ir": [1.62]}, "next_atom_beyond_those_A": 2.05, "Voronoi_volume_A3": 15.1, "Bader_charge_e": -0.22, "moment_muB": 0.0}, "over_the_lowest_form_eV": {"r²SCAN": 0.34}}, {"form": "F", "H": {"height_A": -0.26, "neighbours_A": {"Ir": [1.61]}, "next_atom_beyond_those_A": 2.12, "Voronoi_volume_A3": 14.9, "Bader_charge_e": -0.21}, "over_the_lowest_form_eV": {"r²SCAN": 0.5}}, {"form": "G", "H": {"height_A": 0.01, "neighbours_A": {"Ir": [1.61]}, "next_atom_beyond_those_A": 1.97, "Voronoi_volume_A3": 14.4, "Bader_charge_e": -0.23, "moment_muB": 0.0}, "over_the_lowest_form_eV": {"r²SCAN": 0.64}}, {"form": "H", "H": {"height_A": 0.14, "neighbours_A": {"Ir": [1.64], "Al": [1.92, 2.05]}, "next_atom_beyond_those_A": 2.35, "Voronoi_volume_A3": 11.0, "Bader_charge_e": -0.43, "moment_muB": 0.0}, "over_the_lowest_form_eV": {"r²SCAN": 0.7}}, {"form": "I", "H": {"height_A": -1.16, "neighbours_A": {"Ir": [1.84, 1.96], "Al": [1.98, 2.07]}, "next_atom_beyond_those_A": 2.59, "Voronoi_volume_A3": 11.0, "Bader_charge_e": -0.39, "moment_muB": 0.0}, "over_the_lowest_form_eV": {"r²SCAN": 0.81}}, {"form": "J", "H": {"height_A": -0.39, "neighbours_A": {"Ir": [1.82, 1.89, 1.91]}, "next_atom_beyond_those_A": 2.28, "Voronoi_volume_A3": 9.9, "Bader_charge_e": -0.17}, "over_the_lowest_form_eV": {"r²SCAN": 0.91}}, {"form": "K", "H": {"height_A": -0.64, "neighbours_A": {"Ir": [1.73, 1.8], "Al": [1.96, 1.97]}, "next_atom_beyond_those_A": 2.42, "Voronoi_volume_A3": 10.0, "Bader_charge_e": -0.37}, "over_the_lowest_form_eV": {"r²SCAN": 0.98}}], "main_hops": [{"hop": 1, "between_forms": ["G", "I"], "atoms_that_move_A": [["H", 2.29]], "H_at_the_top": {"height_A": -0.8, "neighbours_A": {"Ir": [1.66], "Al": [1.95, 2.06]}, "next_atom_beyond_those_A": 2.45, "Voronoi_volume_A3": 11.4, "Bader_charge_e": -0.4, "moment_muB": 0.0}, "top_over_its_two_ends_eV": {"r²SCAN": [0.2, 0.03]}, "top_over_the_lowest_form_eV": {"r²SCAN": 0.84}}, {"hop": 2, "between_forms": ["H", "I"], "atoms_that_move_A": [["H", 2.34]], "H_at_the_top": {"height_A": -0.6, "neighbours_A": {"Ir": [1.61]}, "next_atom_beyond_those_A": 2.0, "Voronoi_volume_A3": 11.1, "Bader_charge_e": -0.34, "moment_muB": 0.0}, "top_over_its_two_ends_eV": {"r²SCAN": [0.19, 0.08]}, "top_over_the_lowest_form_eV": {"r²SCAN": 0.89}}, {"hop": 3, "between_forms": ["H", "J"], "atoms_that_move_A": [["H", 1.44]], "H_at_the_top": {"height_A": -0.2, "neighbours_A": {"Ir": [1.7, 2.03], "Al": [2.13, 2.25]}, "next_atom_beyond_those_A": 2.43, "Voronoi_volume_A3": 10.6, "Bader_charge_e": -0.26}, "top_over_its_two_ends_eV": {"r²SCAN": [0.21, 0.01]}, "top_over_the_lowest_form_eV": {"r²SCAN": 0.92}}, {"hop": 4, "between_forms": ["J", "C"], "atoms_that_move_A": [["H", 2.42]], "H_at_the_top": {"height_A": -0.11, "neighbours_A": {"Ir": [1.63]}, "next_atom_beyond_those_A": 1.99, "Voronoi_volume_A3": 10.4, "Bader_charge_e": -0.07}, "top_over_its_two_ends_eV": {"r²SCAN": [0.09, 0.81]}, "top_over_the_lowest_form_eV": {"r²SCAN": 1.0}}, {"hop": 5, "between_forms": ["K", "F"], "atoms_that_move_A": [["H", 2.15]], "H_at_the_top": {"height_A": -0.46, "neighbours_A": {"Ir": [1.63], "Al": [1.9, 1.94]}, "next_atom_beyond_those_A": 2.2, "Voronoi_volume_A3": 11.0, "Bader_charge_e": -0.37}, "top_over_its_two_ends_eV": {"r²SCAN": [0.05, 0.53]}, "top_over_the_lowest_form_eV": {"r²SCAN": 1.03}}, {"hop": 6, "between_forms": ["A", "K"], "atoms_that_move_A": [["H", 2.2]], "H_at_the_top": {"height_A": -0.41, "neighbours_A": {"Ir": [1.61]}, "next_atom_beyond_those_A": 1.97, "Voronoi_volume_A3": 10.7, "Bader_charge_e": -0.29}, "top_over_its_two_ends_eV": {"r²SCAN": [1.11, 0.13]}, "top_over_the_lowest_form_eV": {"r²SCAN": 1.11}}, {"hop": 7, "between_forms": ["D", "E"], "atoms_that_move_A": [["H", 3.79]], "H_at_the_top": {"height_A": -1.12, "neighbours_A": {"Al": [1.86, 1.93], "Ir": [2.02, 2.02]}, "next_atom_beyond_those_A": 2.56, "Voronoi_volume_A3": 11.8, "Bader_charge_e": -0.42, "moment_muB": -0.0}, "top_over_its_two_ends_eV": {"r²SCAN": [1.11, 1.0]}, "top_over_the_lowest_form_eV": {"r²SCAN": 1.34}}], "lowest_route_along_[001]": {"hops_in_a_repeat": 11, "repeat_A": {"[001]": 14.97, "[1-10]": 8.47}, "highest_hop": 7, "migration_barrier_eV": {"r²SCAN": 1.34, "PBEsol": 1.25, "RPBE": 1.24}}, "lowest_route_along_[1-10]": {"hops_in_a_repeat": 6, "repeat_A": {"[001]": 0.0, "[1-10]": 8.47}, "highest_hop": 4, "migration_barrier_eV": {"r²SCAN": 1.0, "PBEsol": 0.93, "RPBE": 0.84}}}], "result": {"in the perfect crystal": {"migration_barrier_eV": {"r²SCAN": 0.56, "PBEsol": 0.56, "RPBE": 0.55}}, "along [001]": {"migration_barrier_eV": {"r²SCAN": 1.34, "PBEsol": 1.25, "RPBE": 1.24}}, "along [1-10]": {"migration_barrier_eV": {"r²SCAN": 1.0, "PBEsol": 0.93, "RPBE": 0.84}}, "segregation_energy_eV_negative_if_bound": {"r²SCAN": -2.72, "PBEsol": -2.48, "RPBE": -2.37}, "easiest_top_over_the_lowest_state_in_the_perfect_crystal_eV": {"r²SCAN": -1.73, "PBEsol": -1.55, "RPBE": -1.53}, "easiest_direction_less_the_perfect_crystal_eV": {"r²SCAN": 0.43, "PBEsol": 0.38, "RPBE": 0.29}, "agreement": "The methods agree on the sign. In r²SCAN, PBEsol and RPBE the migration barrier is higher along the interface. They span 0.14 eV, or 33% of the largest.", "with_the_segregation_energy_counted": {"about": "That difference plus the segregation energy is the change in the activation energy of the flux that this defect carries, while it's dilute and in equilibrium with the perfect crystal. A strongly bound one soon fills its sites, and then gains less. Another defect may carry more.", "easiest_direction_less_the_perfect_crystal_eV": {"r²SCAN": -2.29, "PBEsol": -2.11, "RPBE": -2.08}, "agreement": "The methods agree on the sign. In r²SCAN, PBEsol and RPBE that flux has a lower activation energy along the interface. They span 0.21 eV, or 9% of the largest."}, "log10_rates": {"about": "The common logarithm of (kT/h) exp(−E/kT), per second, with that migration barrier as E. The prefactor is assumed, and entropies and correlation are left out, so it may be off by a few powers of ten. It's for a defect that is already there.", "at_100_C": {"easiest direction": {"r²SCAN": -0.6, "PBEsol": 0.3, "RPBE": 1.5, "spread": 2.1}, "perfect crystal": {"r²SCAN": 5.3, "PBEsol": 5.3, "RPBE": 5.5, "spread": 0.2}}, "at_400_C": {"easiest direction": {"r²SCAN": 5.7, "PBEsol": 6.2, "RPBE": 6.9, "spread": 1.2}, "perfect crystal": {"r²SCAN": 9.0, "PBEsol": 9.0, "RPBE": 9.0, "spread": 0.0}}}}, "structures": {"of": "H as an interstitial, at the interface, relaxed in r²SCAN", "cell_A": [[0.0, 8.4671, 0.0], [-14.9678, 0.0, 0.0], [-0.5509, -0.9643, 24.3807]], "interface_at_z_A": 12.19, "symbols": "Ir Al Ir Al Ir Al Ir Al Ir Al Ir Al Ir Al Ir Al Ir Al Ir Al Si Si Si Si Si Si O O O O O O O O O O O O Ir Al Ir Al Ir Al Ir Al Ir Al Ir Al Ir Al Ir Al Ir Al Ir Al Ir Al Ir Al Ir Al Ir Al Ir Al Ir Al Ir Al Ir Al Ir Al Ir Al Ir Al Ir Al Ir Al Ir Al Ir Al Ir Al Ir Al Ir Al Ir Al Ir Al Ir Al Ir Al Ir Al Ir Al Ir Al Ir Al Ir Al Ir Al Ir Al Ir Al Ir Al Ir Al Ir Al Ir Al Ir Al Ir Al Ir Al Ir Al Ir Al Ir Al O O O O O O O O O O O O Si Si Si Si Si Si O O O O O O O O O O O O Si Si Si Si Si Si O O O O O O O O O O O O Si Si Si Si Si Si O O O O O O O O O O O O Si Si Si Si Si Si O O O O O O O O O O O O Ir Al Al Ir Al Ir H", "lowest_form_A": [[3.05, -0.23, 0.2], [4.18, -7.83, 24.22], [3.31, -4.6, 0.14], [4.09, -3.41, 24.14], [6.31, -0.38, 0.15], [7.1, -7.71, 24.37], [6.32, -4.42, 0.19], [7.38, -3.42, 23.81], [9.28, -0.2, 0.21], [10.08, -7.59, 23.8], [9.23, -4.55, 0.22], [10.66, -2.52, 0.08], [12.12, -0.31, 0.22], [13.04, -7.75, 24.34], [12.22, -4.42, 0.24], [12.87, -3.31, 23.64], [0.27, -0.23, 0.21], [0.79, -7.56, 23.6], [0.08, -4.5, 0.21], [1.73, -2.67, 0.03], [0.24, -2.73, 21.72], [5.24, -2.66, 21.55], [10.26, -2.48, 21.78], [2.75, -6.89, 21.5], [7.68, -6.74, 21.75], [12.79, -6.76, 21.79], [1.25, -2.55, 22.99], [6.49, -2.48, 22.59], [11.62, -2.32, 22.66], [3.7, -6.8, 22.83], [9.06, -6.65, 22.62], [14.03, -6.82, 22.89], [3.99, -3.16, 22.41], [9.15, -2.93, 22.92], [13.97, -3.56, 22.31], [6.5, -6.99, 22.83], [11.67, -7.21, 22.92], [1.38, -7.52, 21.98], [3.22, -6.79, 2.18], [4.73, -4.67, 2.13], [3.21, -2.56, 2.15], [4.7, -0.45, 2.08], [6.19, -6.8, 2.15], [7.7, -4.66, 2.17], [6.19, -2.55, 2.18], [7.71, -0.46, 2.17], [9.19, -6.78, 2.21], [10.7, -4.68, 2.19], [9.18, -2.55, 2.2], [10.69, -0.42, 2.22], [12.18, -6.79, 2.19], [13.67, -4.65, 2.22], [12.2, -2.53, 2.24], [13.7, -0.44, 2.15], [0.2, -6.75, 2.2], [1.73, -4.7, 2.09], [0.22, -2.56, 2.18], [1.69, -0.42, 2.21], [3.2, -4.66, 4.27], [4.71, -2.55, 4.24], [3.21, -0.45, 4.28], [4.68, -6.78, 4.23], [6.2, -4.68, 4.28], [7.68, -2.54, 4.25], [6.19, -0.43, 4.28], [7.69, -6.78, 4.25], [9.19, -4.66, 4.3], [10.69, -2.54, 4.26], [9.19, -0.44, 4.3], [10.69, -6.78, 4.27], [12.18, -4.66, 4.31], [13.7, -2.54, 4.27], [12.2, -0.43, 4.32], [13.68, -6.78, 4.25], [0.22, -4.67, 4.3], [1.7, -2.55, 4.24], [0.21, -0.42, 4.3], [1.71, -6.77, 4.25], [3.2, -2.55, 6.35], [4.68, -0.43, 6.4], [3.2, -6.78, 6.35], [4.69, -4.67, 6.4], [6.2, -2.56, 6.35], [7.68, -0.43, 6.41], [6.19, -6.78, 6.36], [7.71, -4.66, 6.41], [9.19, -2.54, 6.37], [10.71, -0.43, 6.43], [9.2, -6.8, 6.37], [10.67, -4.66, 6.41], [12.19, -2.55, 6.37], [13.68, -0.42, 6.46], [12.19, -6.78, 6.37], [13.7, -4.66, 6.42], [0.21, -2.54, 6.38], [1.7, -0.43, 6.44], [0.21, -6.79, 6.38], [1.7, -4.66, 6.42], [3.2, -0.42, 8.48], [4.66, -6.79, 8.52], [3.22, -4.66, 8.44], [4.71, -2.53, 8.45], [6.18, -0.42, 8.43], [7.7, -6.76, 8.46], [6.2, -4.66, 8.44], [7.7, -2.56, 8.53], [9.17, -0.44, 8.47], [10.72, -6.78, 8.52], [9.22, -4.66, 8.47], [10.69, -2.52, 8.51], [12.18, -0.41, 8.49], [13.67, -6.78, 8.55], [12.17, -4.64, 8.43], [13.68, -2.52, 8.54], [0.24, -0.42, 8.52], [1.72, -6.76, 8.5], [0.19, -4.65, 8.48], [1.67, -2.55, 8.51], [3.2, -6.72, 10.57], [4.72, -4.63, 10.63], [3.2, -2.64, 10.44], [4.49, -0.56, 11.15], [6.18, -6.78, 10.49], [10.39, -6.66, 12.61], [6.19, -2.5, 10.53], [7.65, -8.85, 10.62], [9.2, -6.8, 10.48], [7.73, -4.83, 11.14], [9.2, -2.6, 10.56], [10.46, -0.55, 11.32], [12.13, -6.98, 10.64], [13.88, -6.23, 12.88], [12.16, -2.34, 10.58], [13.97, -8.84, 11.36], [0.23, -6.72, 10.5], [1.68, -4.71, 11.18], [0.18, -2.6, 10.55], [2.16, -2.38, 12.63], [1.81, -4.15, 13.0], [7.44, -4.3, 13.0], [12.73, -4.81, 13.83], [4.62, -8.52, 13.02], [10.12, -8.46, 13.1], [13.85, -8.16, 13.13], [2.93, -1.83, 14.07], [8.11, -1.6, 13.86], [12.93, -1.98, 13.95], [5.47, -5.87, 13.92], [10.44, -6.01, 14.19], [0.22, -5.99, 13.99], [3.88, -0.6, 14.4], [9.15, -8.96, 14.35], [13.59, -0.62, 14.48], [6.55, -4.77, 14.33], [11.46, -5.01, 14.87], [1.22, -4.83, 14.41], [0.46, -3.59, 15.1], [5.81, -3.44, 14.88], [10.73, -3.6, 15.18], [3.06, -7.82, 15.0], [8.3, -7.71, 14.91], [12.71, -8.07, 15.39], [5.05, -1.01, 15.45], [10.07, -1.08, 15.54], [-0.09, -1.05, 15.4], [7.58, -5.26, 15.46], [12.14, -5.58, 16.21], [2.39, -5.35, 15.4], [0.4, -2.4, 16.18], [5.52, -2.41, 16.1], [10.49, -2.44, 16.28], [2.91, -6.69, 16.15], [8.06, -6.67, 16.11], [12.74, -7.03, 16.62], [1.84, -2.15, 16.86], [6.87, -2.17, 16.95], [11.86, -2.17, 17.08], [4.34, -6.45, 16.86], [9.41, -6.45, 16.97], [14.24, -6.79, 17.14], [4.36, -2.98, 17.06], [9.37, -2.89, 17.35], [14.34, -2.86, 17.36], [6.89, -7.21, 17.08], [11.75, -7.55, 17.78], [1.85, -7.19, 17.28], [2.98, -2.72, 17.86], [7.92, -2.75, 18.02], [12.95, -2.67, 18.14], [5.48, -7.02, 17.85], [10.3, -6.98, 18.21], [0.5, -7.02, 18.14], [2.54, -4.12, 18.52], [7.46, -4.2, 18.56], [12.45, -4.03, 18.87], [5.09, -8.46, 18.47], [9.55, -8.23, 18.87], [0.18, -8.35, 19.01], [3.16, -1.64, 19.04], [7.96, -1.77, 19.32], [13.1, -1.54, 19.27], [5.65, -5.99, 19.09], [10.49, -5.78, 19.27], [0.61, -5.77, 19.15], [4.16, -9.01, 19.68], [8.74, -9.01, 20.0], [14.06, -8.97, 20.03], [6.53, -4.81, 19.72], [11.45, -4.69, 19.95], [1.67, -4.7, 19.76], [0.86, -3.48, 20.44], [5.58, -3.69, 20.35], [10.48, -3.59, 20.64], [3.37, -7.78, 20.3], [7.73, -8.0, 20.74], [13.08, -7.83, 20.65], [5.03, -1.22, 20.86], [9.8, -1.09, 21.11], [-0.18, -1.25, 21.25], [7.48, -5.38, 20.91], [12.34, -5.39, 21.11], [2.59, -5.4, 20.88], [13.53, -4.68, 10.88], [4.95, -6.8, 12.58], [7.7, -2.57, 12.53], [1.68, -8.91, 11.03], [12.8, -3.3, 12.82], [10.87, -4.65, 10.91], [1.66, -8.3, 12.48]], "top_of_the_easiest_route_A": [[3.05, -0.23, 0.2], [4.18, -7.83, 24.22], [3.31, -4.6, 0.14], [4.09, -3.41, 24.14], [6.31, -0.38, 0.15], [7.1, -7.71, 24.37], [6.32, -4.42, 0.19], [7.38, -3.42, 23.81], [9.28, -0.2, 0.21], [10.08, -7.59, 23.8], [9.23, -4.55, 0.22], [10.66, -2.52, 0.08], [12.12, -0.31, 0.22], [13.04, -7.75, 24.34], [12.22, -4.42, 0.24], [12.87, -3.31, 23.64], [0.27, -0.23, 0.21], [0.79, -7.56, 23.6], [0.08, -4.5, 0.21], [1.73, -2.67, 0.03], [0.24, -2.73, 21.72], [5.24, -2.66, 21.55], [10.26, -2.48, 21.78], [2.75, -6.89, 21.5], [7.68, -6.74, 21.75], [12.79, -6.76, 21.79], [1.25, -2.55, 22.99], [6.49, -2.48, 22.59], [11.62, -2.32, 22.66], [3.7, -6.8, 22.83], [9.06, -6.65, 22.62], [14.03, -6.82, 22.89], [3.99, -3.16, 22.41], [9.15, -2.93, 22.92], [13.97, -3.56, 22.31], [6.5, -6.99, 22.83], [11.67, -7.21, 22.92], [1.38, -7.52, 21.98], [3.23, -6.8, 2.18], [4.73, -4.68, 2.13], [3.21, -2.57, 2.16], [4.7, -0.46, 2.07], [6.2, -6.81, 2.15], [7.71, -4.67, 2.17], [6.19, -2.56, 2.18], [7.71, -0.46, 2.17], [9.19, -6.78, 2.21], [10.7, -4.69, 2.19], [9.19, -2.56, 2.2], [10.69, -0.43, 2.22], [12.19, -6.79, 2.19], [13.67, -4.66, 2.23], [12.2, -2.53, 2.24], [13.7, -0.45, 2.14], [0.2, -6.76, 2.2], [1.73, -4.71, 2.09], [0.23, -2.56, 2.19], [1.69, -0.43, 2.21], [3.21, -4.67, 4.27], [4.71, -2.56, 4.24], [3.21, -0.46, 4.28], [4.69, -6.79, 4.23], [6.2, -4.69, 4.28], [7.69, -2.55, 4.25], [6.19, -0.44, 4.27], [7.7, -6.8, 4.25], [9.2, -4.67, 4.3], [10.69, -2.55, 4.26], [9.19, -0.45, 4.3], [10.7, -6.79, 4.27], [12.19, -4.67, 4.31], [13.7, -2.55, 4.28], [12.2, -0.44, 4.32], [13.68, -6.78, 4.25], [0.23, -4.68, 4.31], [1.7, -2.56, 4.24], [0.21, -0.43, 4.3], [1.72, -6.78, 4.24], [3.2, -2.56, 6.36], [4.7, -0.45, 6.39], [3.21, -6.8, 6.35], [4.7, -4.68, 6.4], [6.21, -2.57, 6.35], [7.7, -0.45, 6.41], [6.19, -6.8, 6.35], [7.72, -4.68, 6.4], [9.2, -2.56, 6.37], [10.71, -0.45, 6.43], [9.2, -6.81, 6.37], [10.69, -4.68, 6.42], [12.2, -2.57, 6.37], [13.68, -0.44, 6.46], [12.2, -6.79, 6.37], [13.7, -4.68, 6.42], [0.22, -2.55, 6.38], [1.71, -0.45, 6.43], [0.22, -6.8, 6.38], [1.7, -4.67, 6.42], [3.21, -0.45, 8.48], [4.68, -6.8, 8.51], [3.23, -4.68, 8.44], [4.73, -2.56, 8.44], [6.19, -0.44, 8.43], [7.7, -6.78, 8.46], [6.22, -4.68, 8.44], [7.71, -2.58, 8.53], [9.18, -0.46, 8.47], [10.72, -6.8, 8.52], [9.21, -4.68, 8.46], [10.7, -2.55, 8.51], [12.18, -0.45, 8.48], [13.67, -6.8, 8.53], [12.19, -4.66, 8.45], [13.69, -2.54, 8.55], [0.25, -0.44, 8.52], [1.75, -6.76, 8.47], [0.18, -4.67, 8.49], [1.67, -2.58, 8.54], [3.22, -6.75, 10.57], [4.76, -4.65, 10.63], [3.25, -2.66, 10.45], [4.56, -0.57, 11.16], [6.19, -6.8, 10.5], [10.38, -6.67, 12.63], [6.2, -2.53, 10.53], [7.66, -8.88, 10.61], [9.21, -6.83, 10.49], [7.74, -4.85, 11.16], [9.2, -2.62, 10.56], [10.48, -0.58, 11.34], [12.15, -7.07, 10.61], [14.32, -6.44, 12.73], [12.19, -2.37, 10.58], [14.01, -8.89, 11.32], [0.27, -6.76, 10.47], [1.71, -4.74, 11.2], [0.19, -2.62, 10.62], [2.06, -2.4, 12.58], [1.87, -4.19, 13.02], [7.45, -4.31, 13.02], [12.67, -4.47, 13.95], [4.6, -8.51, 13.02], [10.13, -8.46, 13.12], [14.06, -8.22, 13.11], [2.76, -1.71, 14.0], [8.12, -1.58, 13.87], [12.87, -1.81, 13.99], [5.46, -5.86, 13.93], [10.5, -5.96, 14.17], [0.26, -5.96, 14.11], [3.79, -0.56, 14.39], [9.14, -8.94, 14.37], [13.63, -0.53, 14.52], [6.54, -4.75, 14.34], [11.43, -4.86, 14.88], [1.25, -4.77, 14.45], [0.48, -3.49, 15.06], [5.79, -3.42, 14.86], [10.52, -3.58, 15.24], [3.03, -7.74, 14.99], [8.3, -7.66, 14.88], [12.77, -7.88, 15.31], [4.92, -1.03, 15.45], [10.04, -1.01, 15.6], [-0.11, -0.99, 15.5], [7.55, -5.24, 15.5], [12.09, -5.46, 16.23], [2.4, -5.26, 15.48], [0.39, -2.36, 16.21], [5.48, -2.41, 16.09], [10.43, -2.39, 16.32], [2.89, -6.65, 16.18], [8.04, -6.65, 16.11], [12.73, -6.9, 16.59], [1.84, -2.14, 16.89], [6.83, -2.15, 16.93], [11.85, -2.18, 17.05], [4.33, -6.45, 16.89], [9.38, -6.45, 16.98], [14.22, -6.68, 17.16], [4.34, -3.01, 17.07], [9.34, -2.78, 17.44], [14.34, -2.88, 17.36], [6.87, -7.23, 17.07], [11.75, -7.52, 17.71], [1.83, -7.17, 17.28], [2.97, -2.73, 17.88], [7.86, -2.7, 18.05], [12.93, -2.68, 18.13], [5.48, -7.03, 17.86], [10.3, -6.99, 18.19], [0.47, -7.0, 18.15], [2.52, -4.14, 18.53], [7.43, -4.17, 18.56], [12.44, -4.03, 18.87], [5.08, -8.47, 18.47], [9.58, -8.25, 18.86], [0.14, -8.35, 18.97], [3.17, -1.66, 19.07], [7.88, -1.72, 19.34], [13.08, -1.54, 19.26], [5.67, -6.01, 19.09], [10.49, -5.8, 19.27], [0.61, -5.78, 19.2], [4.16, -9.02, 19.69], [8.73, -9.0, 20.0], [14.04, -8.97, 20.02], [6.52, -4.81, 19.73], [11.44, -4.7, 19.95], [1.67, -4.7, 19.78], [0.87, -3.48, 20.45], [5.56, -3.7, 20.35], [10.48, -3.6, 20.64], [3.36, -7.78, 20.3], [7.74, -7.98, 20.72], [13.07, -7.84, 20.65], [5.03, -1.21, 20.87], [9.79, -1.1, 21.1], [-0.18, -1.25, 21.23], [7.47, -5.37, 20.92], [12.34, -5.39, 21.11], [2.6, -5.4, 20.89], [13.53, -4.72, 10.97], [4.97, -6.8, 12.59], [7.74, -2.58, 12.55], [1.76, -8.91, 10.85], [12.94, -3.14, 12.87], [10.85, -4.7, 10.92], [11.93, -5.1, 12.08]]}, "run_times": ["search for forms and paths on the learned potential PET-MAD (229 atoms): 8,118 s on 16 vCPUs (AMD EPYC).", "r²SCAN relaxations of forms, paths and saddles in the DFT code, 36 runs (229 atoms): 221 to 1,982 s each on 16 vCPUs (AMD EPYC, AMD EPYC 9755, Intel Xeon, Intel Xeon 6975P-C).", "search for forms and paths on the learned potential PET-MAD, 8 runs (129 to 229 atoms): 2 to 1,460 s each on 8 vCPUs (AMD EPYC, Intel Xeon).", "r²SCAN single point, with a search for lower electronic states, in the DFT code, 19 runs (228 to 229 atoms): 84 to 144 s each on one H100.", "PBEsol stresses of the perfect crystal, for its lattice, in the DFT code (2 atoms): 8 s on 16 vCPUs (AMD EPYC).", "PBEsol single point, with a search for lower electronic states, in the DFT code, 4 runs (228 to 229 atoms): 29 to 35 s each on one H100.", "RPBE stresses of the perfect crystal, for its lattice, in the DFT code (2 atoms): 8 s on 16 vCPUs (AMD EPYC).", "RPBE single point, with a search for lower electronic states, in the DFT code, 4 runs (228 to 229 atoms): 30 to 34 s each on one H100.", "r²SCAN relaxations of forms, paths and saddles in the DFT code, 2 runs (129 atoms): 302 to 701 s each on 8 vCPUs (AMD EPYC, Intel Xeon).", "r²SCAN single point, with a search for lower electronic states, in the DFT code, 3 runs (128 to 129 atoms): 322 to 1,045 s each on 16 vCPUs (AMD EPYC, Intel Xeon).", "PBEsol single point, with a search for lower electronic states, in the DFT code, 3 runs (128 to 129 atoms): 73 to 171 s each on 16 vCPUs (AMD EPYC, Intel Xeon).", "RPBE single point, with a search for lower electronic states, in the DFT code, 3 runs (128 to 129 atoms): 113 to 332 s each on 16 vCPUs (AMD EPYC, Intel Xeon)."]}